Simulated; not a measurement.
{"material": "I4/mcm Mo₂B(101) on Pmc2₁ AlGaN₂(100) [wurtzite (11-20)]", "family": "metals on semiconductors and insulators", "design": {"substrate": "AlGaN2", "film": "Mo2B", "fit": 1}, "method": "One abrupt interface between two stoichiometric slabs in vacuum, at 0 K, with the film strained to the substrate. Indices are on the axes of each space group's standard setting. Each crystal was relaxed beforehand in r²SCAN+rVV10 in VASP. The learned potential PET-MAD ranked its faces and endings, and with D3 chose the arrangement, and but for magnetic metals and some other magnets set the film's thinning and inner displacements and each slab's far face, which DFT holds as they are. r²SCAN+rVV10 in our DFT code (PAW, 480 eV, dipole correction) relaxed up to 6 Å on each side of the interface, and the same atoms of each slab alone, for up to three pairs of endings. The values are those of the pair with the highest work of separation less the cost of its two cuts, which is the potential's less what the bare slabs gain in DFT. Band edges are those of the unstrained bulk crystals in HSE06, plus any spin–orbit shift from r²SCAN in VASP, lined up by the atoms' potentials in each slab's middle, and followed to the interface along any field there.", "check_against_measurements": {"summary": "The barriers were compared with published measurements on 249 pairs, whatever face was measured and with a pair's two barriers related by its measured gap, and were 0.45 eV off for electrons and 0.53 for holes (root mean square), with the largest misses on wide gaps. Their differences between two substrates under one metal beat predicting none, though for electrons only narrowly without the gaps of over 5 eV, but those between two metals on one substrate didn't: they were 0.44 eV off against 0.38, though 70% of those measured at 0.2 eV or more had the right sign. The works were compared with those of 62 pairs, mostly from liquid drops on ceramics or glass and then raised by 28% (the median by which the solid metals' calculated surface energies exceed their liquids' measured surface tensions), and were 0.76 J/m² too high on average, most of all on nitrides, SiC and diamond, and their differences were worse than predicting none (1.04 against 0.54 J/m²). The dipole is unchecked. Where two metals' barriers were calculated to differ by 0.65 eV or more, the measured difference was typically a third of that, so a ranking of metals is the calculation's, and may not hold in real contacts. The 25 electron barriers that were calculated at 0.6 eV or less, with 1.5 eV or more for holes, were 0.5 eV too low on average. About a fifth of the library was added after this comparison: most of its magnets, ordered alloys and semimetals, every crystal of over 24 atoms, and those with Pr, Nd or a noble gas. Eleven electron barriers with those metals, seven of them Cr's, were then 0.77 eV off, or 0.43 without Cr on BN, which was 2.2 eV too low. Three more were stopped unfinished.", "properties": {"electron barrier": {"bar": "missed, with an error in a change of substrate of 0.63 eV, against a bar of 0.40 and 1.31 for predicting no change", "least_change_taken_as_resolved": "0.65 eV"}, "hole barrier": {"bar": "missed, with an error in a change of substrate of 0.80 eV, against a bar of 0.40 and 1.71 for predicting no change", "least_change_taken_as_resolved": "0.8 eV"}}, "failed": {"a barrier's change between two metals on one substrate": "an error of 0.44 eV, against a bar of 0.40 and 0.38 for predicting no change", "work of separation": "an error in a change of 1.04 J/m², against a bar of 0.45 and 0.54 for predicting no change"}}, "known_limit": "Against measurements of liquid metals on crystals with a gap, this method's works of separation did worse than predicting no change. They are those of ideal, clean faces, and can be many times the measured ones, above all on diamond, SiC and nitrides.", "warnings": ["Under this face, AlGaN₂'s ordered cell has planes with unlike shares of Ga and Al, where a random alloy's are alike. So its bare levels and the values belong to this ordering and ending, and needn't be the alloy's.", "AlGaN₂ is a small ordered cell, which stands for a crystal whose mixed atoms are usually disordered. Its gap and band edges may differ from a random one's by a few tenths of an eV.", "Nothing tests how far the two crystals would react in time, or whether this interface could be grown. Other faces, endings or oxygen contents can give very different values."], "caution": "Some of these results are doubtful; see the notes after them.", "substrate": {"formula": "AlGaN2", "space_group": "Pmc2_1", "lattice_lengths_A": [3.141, 5.435, 5.088], "face": "(100)", "cells_in_the_ending": 1, "outer_planes_before_relaxing": "Ga₂N₂, Al₂N₂ at 1.6 Å", "on_the_relaxed_bare_face": "each element's outermost atom lies at a depth of 0.0 Å for N, 0.2 Å for Ga and 1.5 Å for Al", "hse06_gap_eV": 4.39, "r2scan_rvv10_gap_without_spin_orbit_coupling_eV": 3.55, "spin_orbit_coupling_included": true, "bare_ionisation_energy_eV": 6.97, "bare_electron_affinity_eV": 2.58}, "film": {"formula": "Mo2B", "space_group": "I4/mcm", "lattice_lengths_A": [5.533, 5.533, 4.753], "face": "(101)", "cells_in_the_ending": 1, "outer_planes_before_relaxing": "MoB, Mo at 0.6 Å, MoB at 1.9 Å, Mo at 2.4 Å", "on_the_relaxed_bare_face": "each element's outermost atom lies at a depth of 0.0 Å for Mo and 0.2 Å for B", "note": "The lattice lengths are the unstrained crystal's, and the bare levels the strained film's.", "bare_work_function_eV": 4.13}, "fit": "4 cells of Mo₂B(101) on 3 of AlGaN₂(100), with [010] along [010], in 83.0 Å² and 228 atoms; the film is strained by +4.6% and −1.8% in the plane and −0.9% along its normal", "values": {"electron_barrier_eV": 1.59, "hole_barrier_eV": 2.8, "work_of_separation_J_per_m2": 2.77, "shortest_distance_across_A": 1.45, "interface_dipole_eV": -0.04}, "standard_errors": {}, "definitions": {"electron_barrier_eV": "The substrate's conduction edge less the Fermi level.", "hole_barrier_eV": "The Fermi level less the substrate's valence edge.", "work_of_separation_J_per_m2": "The energy to part the interface into two relaxed slabs, with the film still strained.", "shortest_distance_across_A": "The shortest distance between an atom of the substrate and one of the film.", "interface_dipole_eV": "How far joining raises the film's levels against the substrate's, from where a common vacuum level puts them."}, "search": ["the learned potential PET-MAD, with D3's dispersion, relaxed 32 placings of 2 pairs of endings, and has a work of separation of 2.80 J/m² for this one", "AlGaN₂ ends, before relaxing and in one cell of its face, in Ga₂N₂, Al₂N₂ at 1.6 Å", "Mo₂B ends, before relaxing and in one cell of its face, in MoB, Mo at 0.6 Å, MoB at 1.9 Å, Mo at 2.4 Å", "AlGaN₂'s indices are on its ordered cell's axes, and its (100) is the (11-20) face of its parent wurtzite"], "other_endings": ["in the same DFT with AlGaN₂ ending in Al₂N₂, Ga₂N₂ at 1.6 Å, which ranks 0.32 J/m² behind: electron barrier 1.49 eV, hole barrier 2.90 eV, dipole +0.33 eV and work of separation 2.44 J/m², with a bare ionisation energy of 6.69 eV for AlGaN₂ and B–N nearest across (its joined cell's furthest atom, of N, moved 0.60 Å)"], "bonding": "shortest distance across 1.45 Å (B–N, the film's atom first); contacts within 1.17 times their covalent radii and 0.7 Å of both atoms' shortest: B–N 1.2 per nm² at 1.45 Å, Mo–N 9.6 per nm² at 2.00–2.54 Å, B–Ga 3.6 per nm² at 2.15–2.29 Å, Mo–Ga 12.1 per nm² at 2.49–2.77 Å", "structure": {"cell_A": [[0.0, 5.435, 0.0], [-15.263, 0.0, 0.0], [0.0, 0.0, 43.2]], "symbols": "Al Al N N Ga Ga N N Al Al N N Ga Ga N N Al Al N N Ga Ga N N Al Al N N Ga Ga N N Al Al N N Ga Ga N N Al Al N N Ga Ga N N Al Al N N Ga Ga N N Al Al N N Ga Ga N N Al Al N N Ga Ga N N Al Al N N Ga Ga N N Al Al N N Ga Ga N N Al Al N N Ga Ga N N Al Al N N Ga Ga N N Al Al N N Ga Ga N N Al Al N N Ga Ga N N Al Al N N Ga Ga N N Al Al N N Ga Ga N N Al Al N N Ga Ga N N Mo B Mo Mo B Mo Mo B Mo Mo B Mo Mo B Mo Mo B Mo Mo B Mo Mo B Mo Mo B Mo Mo B Mo Mo B Mo Mo B Mo Mo B Mo Mo B Mo Mo B Mo Mo B Mo Mo B Mo Mo B Mo Mo B Mo Mo B Mo Mo B Mo Mo B Mo Mo B Mo Mo B Mo Mo B Mo Mo B Mo Mo B Mo Mo B Mo", "substrate_atoms": 144, "positions_from_the_learned_potential_A": [[-7.73, 3.44, 6.85], [-5.18, 1.99, 6.85], [-9.49, 3.59, 6.63], [-6.94, 1.84, 6.63], [-5.08, 4.53, 8.15], [-7.62, 0.9, 8.15], [-7.04, 4.5, 8.2], [-9.58, 0.94, 8.2], [-7.63, 3.61, 9.79], [-5.09, 1.82, 9.79], [-9.53, 3.59, 9.77], [-6.98, 1.84, 9.77], [-5.08, 4.52, 11.34], [-7.63, 0.91, 11.34], [-7.04, 4.49, 11.35], [-9.59, 0.94, 11.35], [-7.63, 3.62, 12.91], [-5.09, 1.82, 12.91], [-9.52, 3.58, 12.91], [-6.98, 1.85, 12.91], [-5.09, 4.52, 14.48], [-7.63, 0.92, 14.48], [-7.05, 4.49, 14.48], [-9.6, 0.94, 14.48], [-7.63, 3.62, 16.05], [-5.09, 1.82, 16.05], [-9.52, 3.58, 16.05], [-6.98, 1.85, 16.05], [-5.09, 4.52, 17.62], [-7.63, 0.92, 17.62], [-7.05, 4.49, 17.62], [-9.6, 0.94, 17.62], [-7.63, 3.59, 19.16], [-5.09, 1.81, 19.16], [-9.52, 3.57, 19.19], [-6.98, 1.83, 19.2], [-5.09, 4.48, 20.75], [-7.65, 0.86, 20.72], [-7.05, 4.45, 20.73], [-9.61, 0.92, 20.8], [-7.67, 3.54, 22.24], [-5.06, 1.73, 22.26], [-9.56, 3.48, 22.3], [-6.96, 1.79, 22.29], [-5.18, 4.27, 23.9], [-7.56, 0.87, 23.83], [-7.14, 4.42, 23.76], [-9.68, 0.82, 23.98], [-2.64, 3.44, 6.85], [-0.09, 1.99, 6.85], [-4.4, 3.59, 6.63], [-1.85, 1.84, 6.63], [-15.25, 4.53, 8.15], [-2.53, 0.9, 8.15], [-1.95, 4.5, 8.2], [-4.49, 0.94, 8.2], [-2.54, 3.61, 9.79], [-15.26, 1.82, 9.79], [-4.44, 3.59, 9.77], [-1.89, 1.84, 9.77], [-15.26, 4.52, 11.34], [-2.54, 0.91, 11.34], [-1.96, 4.49, 11.35], [-4.5, 0.94, 11.35], [-2.54, 3.62, 12.91], [-0.0, 1.82, 12.91], [-4.43, 3.58, 12.91], [-1.89, 1.85, 12.91], [-0.0, 4.52, 14.48], [-2.55, 0.92, 14.48], [-1.96, 4.49, 14.48], [-4.51, 0.94, 14.48], [-2.54, 3.62, 16.05], [-0.0, 1.82, 16.05], [-4.43, 3.58, 16.05], [-1.89, 1.85, 16.05], [-0.0, 4.52, 17.62], [-2.55, 0.92, 17.62], [-1.96, 4.49, 17.62], [-4.51, 0.94, 17.62], [-2.54, 3.63, 19.21], [-0.0, 1.84, 19.18], [-4.43, 3.57, 19.2], [-1.89, 1.86, 19.2], [-0.0, 4.58, 20.81], [-2.57, 0.92, 20.74], [-1.96, 4.51, 20.85], [-4.51, 0.9, 20.7], [-2.54, 3.65, 22.45], [-0.05, 1.91, 22.27], [-4.43, 3.49, 22.33], [-1.91, 1.9, 22.29], [-14.32, 4.62, 24.11], [-2.42, 1.0, 23.87], [-1.99, 4.26, 24.28], [-4.37, 0.7, 23.64], [-12.81, 3.44, 6.85], [-10.27, 1.99, 6.85], [-14.57, 3.59, 6.63], [-12.03, 1.84, 6.63], [-10.17, 4.53, 8.15], [-12.71, 0.9, 8.15], [-12.12, 4.5, 8.2], [-14.67, 0.94, 8.2], [-12.72, 3.61, 9.79], [-10.17, 1.82, 9.79], [-14.61, 3.59, 9.77], [-12.07, 1.84, 9.77], [-10.17, 4.52, 11.34], [-12.72, 0.91, 11.34], [-12.13, 4.49, 11.35], [-14.68, 0.94, 11.35], [-12.72, 3.62, 12.91], [-10.18, 1.82, 12.91], [-14.61, 3.58, 12.91], [-12.06, 1.85, 12.91], [-10.18, 4.52, 14.48], [-12.72, 0.92, 14.48], [-12.14, 4.49, 14.48], [-14.68, 0.94, 14.48], [-12.72, 3.62, 16.05], [-10.18, 1.82, 16.05], [-14.61, 3.58, 16.05], [-12.06, 1.85, 16.05], [-10.18, 4.52, 17.62], [-12.72, 0.92, 17.62], [-12.14, 4.49, 17.62], [-14.68, 0.94, 17.62], [-12.73, 3.64, 19.17], [-10.18, 1.8, 19.2], [-14.63, 3.61, 19.23], [-12.07, 1.87, 19.2], [-10.18, 4.51, 20.72], [-12.74, 0.96, 20.74], [-12.12, 4.56, 20.72], [-14.69, 0.99, 20.77], [-12.64, 3.71, 22.25], [-10.22, 1.72, 22.4], [-14.54, 3.66, 22.38], [-12.11, 1.92, 22.31], [-10.09, 4.35, 23.88], [-13.02, 1.62, 23.95], [-12.2, 4.48, 23.97], [-14.91, 1.08, 23.88], [-10.35, 3.1, 36.57], [-12.07, 1.45, 36.29], [-9.66, 0.55, 36.11], [-11.9, 5.0, 34.97], [-13.3, 1.44, 34.76], [-11.16, 2.39, 34.35], [-9.75, 0.46, 33.19], [-7.56, 1.43, 32.82], [-12.86, 0.52, 32.6], [-11.35, 2.33, 31.39], [-9.09, 1.4, 31.1], [-10.65, 5.05, 30.81], [-13.0, 0.48, 29.59], [-10.67, 1.43, 29.41], [-8.46, 0.5, 29.06], [-10.84, 5.08, 27.92], [-12.38, 1.43, 27.45], [-10.11, 2.34, 27.34], [-8.73, 0.66, 26.08], [-13.53, 1.4, 26.09], [-11.46, 0.46, 25.56], [-6.53, 0.38, 36.57], [-8.26, 4.17, 36.29], [-5.85, 3.26, 36.11], [-8.09, 2.28, 34.97], [-9.48, 4.16, 34.76], [-7.34, 5.11, 34.35], [-5.94, 3.18, 33.19], [-3.75, 4.15, 32.82], [-9.04, 3.24, 32.6], [-7.54, 5.05, 31.39], [-5.28, 4.12, 31.1], [-6.84, 2.33, 30.81], [-9.13, 3.26, 29.63], [-6.85, 4.16, 29.37], [-4.62, 3.26, 29.04], [-7.06, 2.4, 27.89], [-8.65, 4.2, 27.44], [-6.31, 5.16, 27.27], [-4.86, 3.16, 26.26], [-9.93, 4.09, 26.02], [-7.76, 3.44, 25.51], [-2.71, 3.1, 36.57], [-4.44, 1.45, 36.29], [-2.03, 0.55, 36.11], [-4.27, 5.0, 34.97], [-5.67, 1.44, 34.76], [-3.53, 2.39, 34.35], [-2.12, 0.46, 33.19], [-15.19, 1.43, 32.82], [-5.23, 0.52, 32.6], [-3.72, 2.33, 31.39], [-1.46, 1.4, 31.1], [-3.02, 5.05, 30.81], [-5.36, 0.51, 29.67], [-3.18, 1.39, 29.17], [-0.84, 0.47, 29.0], [-3.08, 4.98, 27.71], [-4.52, 1.4, 27.78], [-2.37, 2.24, 27.11], [-0.93, 0.19, 25.8], [-6.55, 1.53, 25.8], [-4.41, 0.7, 25.62], [-14.16, 0.38, 36.57], [-0.63, 4.17, 36.29], [-13.48, 3.26, 36.11], [-0.46, 2.28, 34.97], [-1.85, 4.16, 34.76], [-14.98, 5.11, 34.35], [-13.57, 3.18, 33.19], [-11.38, 4.15, 32.82], [-1.41, 3.24, 32.6], [-15.17, 5.05, 31.39], [-12.91, 4.12, 31.1], [-14.47, 2.33, 30.81], [-1.56, 3.15, 29.55], [-14.58, 4.11, 29.26], [-12.28, 3.19, 29.05], [-14.59, 2.27, 27.81], [-0.83, 4.06, 27.5], [-13.85, 4.96, 27.19], [-12.27, 3.32, 25.92], [-2.86, 4.05, 25.45], [-0.26, 2.72, 25.46]], "relaxed_positions_A": [[-7.73, 3.44, 6.85], [-5.18, 1.99, 6.85], [-9.49, 3.59, 6.63], [-6.94, 1.84, 6.63], [-5.08, 4.53, 8.15], [-7.62, 0.9, 8.15], [-7.04, 4.5, 8.2], [-9.58, 0.94, 8.2], [-7.63, 3.61, 9.79], [-5.09, 1.82, 9.79], [-9.53, 3.59, 9.77], [-6.98, 1.84, 9.77], [-5.08, 4.52, 11.34], [-7.63, 0.91, 11.34], [-7.04, 4.49, 11.35], [-9.59, 0.94, 11.35], [-7.63, 3.62, 12.91], [-5.09, 1.82, 12.91], [-9.52, 3.58, 12.91], [-6.98, 1.85, 12.91], [-5.09, 4.52, 14.48], [-7.63, 0.92, 14.48], [-7.05, 4.49, 14.48], [-9.6, 0.94, 14.48], [-7.63, 3.62, 16.05], [-5.09, 1.82, 16.05], [-9.52, 3.58, 16.05], [-6.98, 1.85, 16.05], [-5.09, 4.52, 17.62], [-7.63, 0.92, 17.62], [-7.05, 4.49, 17.62], [-9.6, 0.94, 17.62], [-7.63, 3.59, 19.17], [-5.09, 1.8, 19.18], [-9.52, 3.57, 19.18], [-6.98, 1.83, 19.19], [-5.08, 4.47, 20.78], [-7.63, 0.85, 20.75], [-7.05, 4.44, 20.74], [-9.6, 0.91, 20.79], [-7.66, 3.52, 22.25], [-5.04, 1.72, 22.31], [-9.55, 3.48, 22.3], [-6.94, 1.77, 22.3], [-5.17, 4.22, 23.94], [-7.54, 0.84, 23.86], [-7.12, 4.39, 23.77], [-9.67, 0.84, 23.99], [-2.64, 3.44, 6.85], [-0.09, 1.99, 6.85], [-4.4, 3.59, 6.63], [-1.85, 1.84, 6.63], [-15.25, 4.53, 8.15], [-2.53, 0.9, 8.15], [-1.95, 4.5, 8.2], [-4.49, 0.94, 8.2], [-2.54, 3.61, 9.79], [-15.26, 1.82, 9.79], [-4.44, 3.59, 9.77], [-1.89, 1.84, 9.77], [-15.26, 4.52, 11.34], [-2.54, 0.91, 11.34], [-1.96, 4.49, 11.35], [-4.5, 0.94, 11.35], [-2.54, 3.62, 12.91], [-0.0, 1.82, 12.91], [-4.43, 3.58, 12.91], [-1.89, 1.85, 12.91], [-0.0, 4.52, 14.48], [-2.55, 0.92, 14.48], [-1.96, 4.49, 14.48], [-4.51, 0.94, 14.48], [-2.54, 3.62, 16.05], [-0.0, 1.82, 16.05], [-4.43, 3.58, 16.05], [-1.89, 1.85, 16.05], [-0.0, 4.52, 17.62], [-2.55, 0.92, 17.62], [-1.96, 4.49, 17.62], [-4.51, 0.94, 17.62], [-2.54, 3.63, 19.23], [-0.01, 1.84, 19.18], [-4.43, 3.57, 19.19], [-1.89, 1.86, 19.2], [-0.0, 4.57, 20.79], [-2.57, 0.93, 20.77], [-1.96, 4.52, 20.86], [-4.51, 0.89, 20.71], [-2.53, 3.68, 22.48], [-0.04, 1.91, 22.28], [-4.41, 3.48, 22.32], [-1.9, 1.92, 22.31], [-14.35, 4.58, 24.05], [-2.41, 1.15, 23.99], [-1.87, 4.18, 24.36], [-4.31, 0.66, 23.66], [-12.81, 3.44, 6.85], [-10.27, 1.99, 6.85], [-14.57, 3.59, 6.63], [-12.03, 1.84, 6.63], [-10.17, 4.53, 8.15], [-12.71, 0.9, 8.15], [-12.12, 4.5, 8.2], [-14.67, 0.94, 8.2], [-12.72, 3.61, 9.79], [-10.17, 1.82, 9.79], [-14.61, 3.59, 9.77], [-12.07, 1.84, 9.77], [-10.17, 4.52, 11.34], [-12.72, 0.91, 11.34], [-12.13, 4.49, 11.35], [-14.68, 0.94, 11.35], [-12.72, 3.62, 12.91], [-10.18, 1.82, 12.91], [-14.61, 3.58, 12.91], [-12.06, 1.85, 12.91], [-10.18, 4.52, 14.48], [-12.72, 0.92, 14.48], [-12.14, 4.49, 14.48], [-14.68, 0.94, 14.48], [-12.72, 3.62, 16.05], [-10.18, 1.82, 16.05], [-14.61, 3.58, 16.05], [-12.06, 1.85, 16.05], [-10.18, 4.52, 17.62], [-12.72, 0.92, 17.62], [-12.14, 4.49, 17.62], [-14.68, 0.94, 17.62], [-12.73, 3.63, 19.18], [-10.18, 1.8, 19.21], [-14.62, 3.61, 19.2], [-12.07, 1.87, 19.19], [-10.16, 4.5, 20.74], [-12.74, 0.95, 20.75], [-12.11, 4.55, 20.71], [-14.69, 0.99, 20.75], [-12.63, 3.69, 22.25], [-10.21, 1.73, 22.42], [-14.51, 3.64, 22.29], [-12.09, 1.9, 22.3], [-10.09, 4.35, 23.92], [-13.02, 1.61, 23.97], [-12.19, 4.43, 23.96], [-14.88, 1.05, 23.85], [-10.38, 3.08, 36.6], [-12.11, 1.44, 36.32], [-9.7, 0.53, 36.14], [-11.94, 4.99, 35.0], [-13.33, 1.42, 34.8], [-11.2, 2.38, 34.39], [-9.79, 0.45, 33.22], [-7.6, 1.42, 32.85], [-12.89, 0.5, 32.63], [-11.39, 2.32, 31.42], [-9.13, 1.39, 31.14], [-10.69, 5.03, 30.85], [-12.99, 0.48, 29.62], [-10.63, 1.41, 29.47], [-8.47, 0.48, 29.08], [-10.85, 5.1, 27.94], [-12.42, 1.43, 27.48], [-10.13, 2.32, 27.36], [-8.77, 0.68, 26.09], [-13.62, 1.41, 26.13], [-11.53, 0.45, 25.59], [-6.57, 0.37, 36.6], [-8.29, 4.15, 36.32], [-5.88, 3.25, 36.14], [-8.13, 2.27, 35.0], [-9.52, 4.14, 34.8], [-7.38, 5.09, 34.39], [-5.97, 3.17, 33.22], [-3.78, 4.13, 32.85], [-9.08, 3.22, 32.63], [-7.57, 5.04, 31.42], [-5.31, 4.11, 31.14], [-6.87, 2.32, 30.85], [-9.14, 3.25, 29.65], [-6.86, 4.15, 29.4], [-4.66, 3.24, 29.08], [-7.05, 2.41, 27.88], [-8.66, 4.22, 27.45], [-6.31, 5.16, 27.27], [-4.83, 3.14, 26.27], [-9.94, 4.08, 26.05], [-7.77, 3.41, 25.54], [-2.75, 3.08, 36.6], [-4.48, 1.44, 36.32], [-2.07, 0.53, 36.14], [-4.31, 4.99, 35.0], [-5.7, 1.42, 34.8], [-3.56, 2.38, 34.39], [-2.16, 0.45, 33.22], [-15.23, 1.42, 32.85], [-5.26, 0.5, 32.63], [-3.76, 2.32, 31.42], [-1.5, 1.39, 31.14], [-3.06, 5.03, 30.85], [-5.38, 0.49, 29.69], [-3.19, 1.38, 29.24], [-0.88, 0.44, 29.01], [-3.11, 4.99, 27.75], [-4.58, 1.39, 27.8], [-2.42, 2.22, 27.2], [-0.86, 0.3, 25.84], [-6.54, 1.54, 25.81], [-4.4, 0.64, 25.67], [-14.2, 0.37, 36.6], [-0.66, 4.15, 36.32], [-13.51, 3.25, 36.14], [-0.49, 2.27, 35.0], [-1.89, 4.14, 34.8], [-15.01, 5.09, 34.39], [-13.6, 3.17, 33.22], [-11.42, 4.13, 32.85], [-1.45, 3.22, 32.63], [-15.2, 5.04, 31.42], [-12.94, 4.11, 31.14], [-14.5, 2.32, 30.85], [-1.57, 3.16, 29.59], [-14.52, 4.12, 29.38], [-12.29, 3.17, 29.08], [-14.62, 2.31, 27.88], [-0.94, 4.06, 27.44], [-13.88, 4.95, 27.26], [-12.31, 3.32, 25.95], [-2.62, 3.94, 25.57], [-0.26, 2.87, 25.5]], "largest_force_eV_per_A": 0.067}, "notes_on_the_results": {"warnings": ["The crystals have begun to react or mix, and the values include that. These atoms have lost at least half of their shortest bonds to their own crystal, and are bonded to the other: 1 N of AlGaN₂ (from Ga to B)."]}, "run_times": ["structure search with the learned potential PET-MAD and D3 (228 atoms): 738 s on 16 vCPUs (AMD EPYC).", "r²SCAN+rVV10 potentials and edges of a bulk crystal in our DFT code (8 atoms): 5 s on 16 vCPUs (AMD EPYC).", "HSE06 band edges of a bulk crystal in our DFT code (8 atoms): 7 s on 16 vCPUs (AMD EPYC).", "r²SCAN+rVV10 relaxation of a slab in our DFT code, 5 runs (84 to 228 atoms): 90 to 1,397 s each on 16 vCPUs (AMD EPYC).", "r²SCAN+rVV10 single point of a slab in our DFT code, 5 runs (84 to 228 atoms): 34 to 380 s each on 16 vCPUs (AMD EPYC, Intel Xeon)."]}